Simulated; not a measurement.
{"series": "Wet etching by OH⁻ with N(CH₃)₄⁺, with 3 further water molecules: Si(SiH₃)–H, with H or F on the centre", "what_changes": "the number of F groups on the centre", "about": "These values are gathered from the members' own records, and the series may have further members that aren't given here. A pair of members is compared in the methods that have both. The methods disagree on it if two put it in opposite orders, each by more than any stated margin, and it's otherwise too close to tell if one is within that margin. Signs are counted likewise. A percentage is null where the mean size is within the margin. Agreement between methods doesn't show that they're right.", "quantities": [{"quantity": "the free-energy barrier at 25 °C, in kJ/mol, as the largest rise from the separate reactants, their complex or an intermediate", "methods_and_checks": ["Each cluster is a free molecule, whose name gives the bond that breaks after a dash, or as atoms 1 and 2 of its SMILES, and one step's rate isn't a film's etch rate. The functionals' values are def2-TZVPD single points by PySCF 2.15.1, in SMD water unless another continuum is named, on B3LYP-D4's structures, which a learned potential proposed, and with B3LYP-D4's vibrations. Any CCSD(T) is Psi4 1.11's DLPNO, with MP2's correction to the basis limit and ωB97M-V's solvation. The separate reactants are the cluster alone, and the etchant with its waters, each at 1 mol/L but for water, which is pure. Every method's barrier is along the path whose top is the lowest found by ωB97M-V, though it may start from a minimum beside that path, and every method's highest free energy is on that same path, which needn't be the lowest by the other methods. These calculations missed their check against measurements. ωB97M-V's barriers are 13 kJ/mol (17%) off on average for molecules in water, and order 49 of 53 clearly different pairs rightly, but its differences are about as far off as the measured ones are large. Against films' etch rates it's 27 kJ/mol (30%) off for Si, Ge and their compounds, and 44 (54%) too low for metals' oxides. It orders only 24 of 35 clear pairs of films rightly, and wrongly makes nitride faster than silica in dilute HF, and Ge slower than Si in H₂O₂.", "Water's own path also runs in such a bath, so a barrier above water's doesn't mean that this etchant slows the step.", "The etchant's parts start together, and the cost of bringing them together from a dilute bath is left out."], "members": [{"member": "SiH₂(SiH₃)–H", "note": "Associative. Its zero leaves out the coming together of C₄H₁₂N⁺ and OH⁻ from a dilute bath, whose free energy is +6 kJ/mol by ωB97M-V at 1 mol/L, from three waters round each.", "ωB97M-V": 64.0, "PBE0-D3(BJ)": 58.0, "r²SCAN-D4": 53.8, "LC-ωPBE-D3(BJ)": 65.3, "ωB97M-V in C-PCM": 63.8}, {"member": "Si(SiH₃)F₂–H", "note": "Associative. Its zero leaves out the coming together of C₄H₁₂N⁺ and OH⁻ from a dilute bath, whose free energy is +6 kJ/mol by ωB97M-V at 1 mol/L, from three waters round each. Its record lists a doubt.", "ωB97M-V": 66.0, "PBE0-D3(BJ)": 56.0, "r²SCAN-D4": 49.1, "LC-ωPBE-D3(BJ)": 68.7, "ωB97M-V in C-PCM": 67.5}], "agreement": {"margin": 4.0, "all methods": {"on_each_member's_sign": {"agree": 2, "disagree": 0}, "on_each_pair's_order": {"agree": 0, "disagree": 0, "too_close_to_tell": 1}}, "PBE0-D3(BJ) against ωB97M-V": {"on_each_member's_sign": {"agree": 2, "disagree": 0}, "on_each_pair's_order": {"agree": 0, "disagree": 0, "too_close_to_tell": 1}, "mean_difference": -8.0, "mean_absolute_difference_as_percent_of_the_mean_size": 12.3, "mean_absolute_difference_in_changes_between_members_as_percent_of_their_mean_size": null}, "r²SCAN-D4 against ωB97M-V": {"on_each_member's_sign": {"agree": 2, "disagree": 0}, "on_each_pair's_order": {"agree": 0, "disagree": 0, "too_close_to_tell": 1}, "mean_difference": -13.6, "mean_absolute_difference_as_percent_of_the_mean_size": 20.8, "mean_absolute_difference_in_changes_between_members_as_percent_of_their_mean_size": null}, "LC-ωPBE-D3(BJ) against ωB97M-V": {"on_each_member's_sign": {"agree": 2, "disagree": 0}, "on_each_pair's_order": {"agree": 0, "disagree": 0, "too_close_to_tell": 1}, "mean_difference": 2.0, "mean_absolute_difference_as_percent_of_the_mean_size": 3.1, "mean_absolute_difference_in_changes_between_members_as_percent_of_their_mean_size": null}, "ωB97M-V in C-PCM against ωB97M-V": {"on_each_member's_sign": {"agree": 2, "disagree": 0}, "on_each_pair's_order": {"agree": 0, "disagree": 0, "too_close_to_tell": 1}, "mean_difference": 0.65, "mean_absolute_difference_as_percent_of_the_mean_size": 1.3, "mean_absolute_difference_in_changes_between_members_as_percent_of_their_mean_size": null}}}, {"quantity": "the path's highest free energy above the separate reactants at 25 °C, in kJ/mol", "methods_and_checks": ["Each cluster is a free molecule, whose name gives the bond that breaks after a dash, or as atoms 1 and 2 of its SMILES, and one step's rate isn't a film's etch rate. The functionals' values are def2-TZVPD single points by PySCF 2.15.1, in SMD water unless another continuum is named, on B3LYP-D4's structures, which a learned potential proposed, and with B3LYP-D4's vibrations. Any CCSD(T) is Psi4 1.11's DLPNO, with MP2's correction to the basis limit and ωB97M-V's solvation. The separate reactants are the cluster alone, and the etchant with its waters, each at 1 mol/L but for water, which is pure. Every method's barrier is along the path whose top is the lowest found by ωB97M-V, though it may start from a minimum beside that path, and every method's highest free energy is on that same path, which needn't be the lowest by the other methods. These calculations missed their check against measurements. ωB97M-V's barriers are 13 kJ/mol (17%) off on average for molecules in water, and order 49 of 53 clearly different pairs rightly, but its differences are about as far off as the measured ones are large. Against films' etch rates it's 27 kJ/mol (30%) off for Si, Ge and their compounds, and 44 (54%) too low for metals' oxides. It orders only 24 of 35 clear pairs of films rightly, and wrongly makes nitride faster than silica in dilute HF, and Ge slower than Si in H₂O₂.", "Water's own path also runs in such a bath, so a barrier above water's doesn't mean that this etchant slows the step.", "The etchant's parts start together, and the cost of bringing them together from a dilute bath is left out."], "members": [{"member": "SiH₂(SiH₃)–H", "ωB97M-V": 64.0, "PBE0-D3(BJ)": 58.0, "r²SCAN-D4": 53.8, "LC-ωPBE-D3(BJ)": 65.3, "ωB97M-V in C-PCM": 63.8}, {"member": "Si(SiH₃)F₂–H", "ωB97M-V": 28.7, "PBE0-D3(BJ)": 30.3, "r²SCAN-D4": 28.7, "LC-ωPBE-D3(BJ)": 31.5, "ωB97M-V in C-PCM": 34.2}], "agreement": {"margin": 4.0, "all methods": {"on_each_member's_sign": {"agree": 2, "disagree": 0}, "on_each_pair's_order": {"agree": 1, "disagree": 0}}, "PBE0-D3(BJ) against ωB97M-V": {"on_each_member's_sign": {"agree": 2, "disagree": 0}, "on_each_pair's_order": {"agree": 1, "disagree": 0}, "mean_difference": -2.2, "mean_absolute_difference_as_percent_of_the_mean_size": 8.2, "mean_absolute_difference_in_changes_between_members_as_percent_of_their_mean_size": 21.5}, "r²SCAN-D4 against ωB97M-V": {"on_each_member's_sign": {"agree": 2, "disagree": 0}, "on_each_pair's_order": {"agree": 1, "disagree": 0}, "mean_difference": -5.1, "mean_absolute_difference_as_percent_of_the_mean_size": 11.0, "mean_absolute_difference_in_changes_between_members_as_percent_of_their_mean_size": 28.9}, "LC-ωPBE-D3(BJ) against ωB97M-V": {"on_each_member's_sign": {"agree": 2, "disagree": 0}, "on_each_pair's_order": {"agree": 1, "disagree": 0}, "mean_difference": 2.05, "mean_absolute_difference_as_percent_of_the_mean_size": 4.4, "mean_absolute_difference_in_changes_between_members_as_percent_of_their_mean_size": 4.2}, "ωB97M-V in C-PCM against ωB97M-V": {"on_each_member's_sign": {"agree": 2, "disagree": 0}, "on_each_pair's_order": {"agree": 1, "disagree": 0}, "mean_difference": 2.65, "mean_absolute_difference_as_percent_of_the_mean_size": 6.1, "mean_absolute_difference_in_changes_between_members_as_percent_of_their_mean_size": 16.1}}}]}